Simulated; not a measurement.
{"formula": "Ti6Sn2O", "space_group": "P-3m1", "property": "magnetic ground state among collinear orders", "method": {"name": "r²SCAN", "program": "dft", "known_error": "On metals with no moment on V to Ni or in an f shell in our tests, it told rightly whether a magnet has a net moment or is an antiferromagnet in 4 of 7, gave moments to 7 of 18 that have no magnetic order, and made weak magnets' moments several times too large. Its competing phases and elements may have used one too. Put on one zero, their energies agreed within 0.13 meV per atom in nine of ten, but about one magnetic run in fifty ended in another state."}, "notes": ["The moments are spins alone, and a site's is that within a sphere whose radius is about 0.4 of its atom's shortest bond.", "The values with spin–orbit coupling rest on a further run, with no atom moved and the spins started along c. All the others leave it out."], "caution": "Some of these results are doubtful; see the notes after them.", "values": {"magnetic_order": "antiferromagnetic", "kind_of_order_is_decided_in_this_method": false, "net_moment_μB_per_formula_unit": 0.0, "site_moments_μB": {"Ti": [0.22, -0.22]}, "with_spin_orbit": {"sizes_of_spin_moments_μB": {"Ti": 0.22}}, "without_it_on_the_same_k_points": {"sizes_of_spin_moments_μB": {"Ti": 0.22}}, "list_of_orders": [{"order": "the ground state's order (spins opposed in all of the Ti–Ti pairs at 2.81 Å)", "energy_meV_per_magnetic_atom": -1.4}, {"order": "no moments", "energy_meV_per_magnetic_atom": 0}]}, "structure": {"cell": {"a": 5.91, "c": 4.783}, "sites": [["Ti", "6i", 0.1644, 0.8356, 0.2615], ["Sn", "2d", "1/3", "2/3", 0.7562], ["O", "1a", 0, 0, 0]], "relaxed_in": "r²SCAN", "starting_structure": "a guess, made by putting other elements into another crystal's structure, and relaxing or resizing it with learned potentials"}, "ground_state": {"method": "r²SCAN", "program": "dft", "energy_above_hull_meV_per_atom": 0}, "notes_on_the_results": {"notes": ["By their coarse meshes of k-points, the list's energies can be several meV off.", "The magnetic order is undecided, since the lowest states are too close to rank with confidence. The values are for one of them. Spins are opposed in all of the Ti–Ti pairs at 2.83 Å and in none at 2.91 Å. The spins form (001) layers 2.3 to 2.5 Å apart, two up and two down. The pairs that O bridges at over 140° are Ti–O–Ti at 4.19 Å (180°), all parallel. Only some starts reach its moments, and DFT often gives such a metal moments that the real one lacks, so this one's may not be real.", "This is the lowest state found from 12 collinear starts. The list's distances and energies, per Ti, are from rougher runs with fewer k-points, on the structure relaxed from parallel spins. With the two compared states relaxed and with the full k-points, this state lies 2.0 meV per Ti below the state without moments."]}}